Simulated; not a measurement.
{"formula": "La4IrTe3", "space_group": "P2/c", "property": "magnetic ground state among collinear orders", "method": {"name": "r²SCAN+rVV10", "program": "dft", "known_error": "On metals with no moment on V to Ni or in an f shell in our tests, it told rightly whether a magnet has a net moment or is an antiferromagnet in 4 of 7, gave moments to 7 of 18 that have no magnetic order, and made weak magnets' moments several times too large. Its competing phases and elements may have used any of our builds. Put on one zero, their energies agreed within 0.13 meV per atom in nine of ten, but about one magnetic run in fifty ended in another state."}, "notes": ["The moments are spins alone, and a site's is that within a sphere whose radius is about 0.4 of its atom's shortest bond.", "A label such as La1 counts that element's sites, in the structure's order.", "The values with spin–orbit coupling rest on a further run, with no atom moved and the spins started along c. All the others leave it out."], "caution": "Some of these results are doubtful; see the notes after them.", "values": {"magnetic_order": "ferromagnetic", "kind_of_order_is_decided_in_this_method": false, "net_moment_μB_per_formula_unit": 0.89, "magnetisation_T": 0.039, "site_moments_μB": {"La1": 0.07, "La2": 0.05, "Ir": -0.04}, "spin_polarisation_at_fermi_level_percent": -44, "with_spin_orbit": {"net_spin_moment_μB_per_formula_unit": 0.82}, "without_it_on_the_same_k_points": {"net_spin_moment_μB_per_formula_unit": 0.87}, "list_of_orders": [{"order": "parallel spins", "energy_meV_per_magnetic_atom": 0}, {"order": "no moments", "energy_meV_per_magnetic_atom": 4.3}]}, "structure": {"cell": {"a": 7.986, "b": 9.138, "c": 7.617, "beta": 108.96}, "sites": [["La", "4g", 0.2085, 0.1117, 0.0157], ["La", "4g", 0.234, 0.347, 0.4785], ["Ir", "2e", 0, 0.1244, 0.25], ["Te", "2e", 0, 0.6177, 0.25], ["Te", "2f", 0.5, 0.3842, 0.25], ["Te", "2f", 0.5, 0.8785, 0.25]], "relaxed_in": "r²SCAN+rVV10", "starting_structure": "a guess, made by putting other elements into another crystal's structure, and relaxing or resizing it with learned potentials"}, "ground_state": {"method": "r²SCAN+rVV10", "program": "dft", "energy_above_hull_meV_per_atom": 6}, "notes_on_the_results": {"notes": ["By their coarse meshes of k-points, the list's energies can be several meV off.", "The polarisation is averaged over about 0.1 eV, and is negative since it favours the minority spin.", "Learned potentials relaxed some other structures of this formula and put them higher, and DFT didn't calculate them, so one may still be lower.", "The magnetic order is undecided, since a rougher run with opposed spins, which are slight within the atomic spheres, ended near or below parallel spins and wasn't followed up. The values are for the lowest of the other states. The pairs that Te bridges at over 140° are La–Te–La at 6.31 to 7.09 Å (168 to 177°), all parallel. DFT often gives a metal weak moments that the real one lacks, so this one's may not be real.", "No state is clearly lower than this one, of those found from seven collinear starts. The list's distances and energies, per La or Ir atom, are from rougher runs with fewer k-points, on the structure relaxed from parallel spins. With the two compared states relaxed and with the full k-points, the best other state lies 4.3 meV per La or Ir atom higher. One rougher run, whose opposed spins are slight within the atomic spheres, ended 0.3 meV per La or Ir atom above parallel spins, and isn't counted among the other states. So parallel spins may lead by less or not at all."]}}